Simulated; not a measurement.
{"film": "amorphous Ga–Zn oxide (Ga:Zn = 5:1)", "defect": "one F in place of an O", "series": "F atoms in place of O in amorphous Ga–Zn oxide (Ga:Zn = 5:1), from site to site", "method": "Plane-wave PAW DFT in our DFT code, at the one k-point (¼, ¼, ¼) and at the film's own fixed lattice. r²SCAN found the structures, with the middle of a smooth cutoff at 330 eV in the searches and then at 540 eV. HSE06, DD-PBE0 and HISS are single points at those structures, at 510 eV. DD-PBE0 has 1/ε∞ = 0.309 of exact exchange, by the film's calculated ε∞, and HISS is a double range-separated hybrid. An even number of electrons was relaxed without spin, and then tested for a lower magnetic state in r²SCAN, but not in the hybrids. \"HSE06, relaxed\" is no single point, but has each structure converged again in HSE06. At each charge DFT relaxed starting structures about the site. Where a first round of those gave a form of the wanted sort, with an even number of electrons, a learned potential proposed more. The lowest form of that sort was taken, which needn't be the lowest in the cell. Where hops were searched, it then settled, step by step, into any lower minimum that it reaches with its charge kept, either over less than 0.2 eV or, if that minimum is no hop away, by a way no higher than its lowest hop. The film wasn't annealed about it. At +1 it's the ion F⁻ at the chosen O's site, or within 2.5 Å of it. At −1, r²SCAN searched for a form that traps two further electrons on metals, of which one lies within 4.2 Å of that site or of the ion. Where there is none, or the level (+1/−1) lies over the conduction edge, it's a shallow donor as far as this search shows, and any such trap is at most metastable. Its starts had the ion at or beside its site, so that form and level are for an ion that has had no time to diffuse away. Parting into a neutral vacancy and a distant ion is often lower, and is estimated apart, where both were calculated. That adds the vacancy's formation energy to that of the added ion that is its cell's lowest in r²SCAN, with no interaction or barrier. Charge 0 wasn't searched, since all three traps of one electron that we tested gave it to the band in a larger cell. A hop moves the defect by over 1.5 Å, or changes which anions are bonded to each other. It keeps its charge all the way, and in r²SCAN has a barrier back of at least 0.15 eV. Ways on which the charge leaves for a band weren't aimed at, and don't count. A move of under 2.5 Å counts only if the ion both loses a metal and gains one. Changing places with an O was hardly searched. A hop may only cross the void that it's in, and leaving that can take several times as much, so the lowest doesn't show how mobile it is. Its hops were aimed at places between the film's atoms. Most leave its own site vacant, though an O may move in. Those by way of a second vacancy, which may be far lower, weren't searched. A hop's barrier is r²SCAN's highest saddle over the start, with no zero-point energy or correction for images. Where it has several, those within 0.1 eV of that one were tested too, and some lower ones, as where its prefactor is large. Its rate adds the waiting time over any of them that lengthens the wait by a quarter or more in some method. An untested one may still be the slowest. A rate is along that one way, and counts no time in any minimum but the start. A hop's end may fall further. A single hop may be undone, so these aren't the activation energies of diffusion. Climbing-image nudged elastic bands (NEBs) ran towards the likeliest neighbouring minima. A saddle was sought at each hump, and any that converged was relaxed down both sides, until saddles, or NEBs with no hump, joined the two ends, or a few rounds had run. The lowest hops found are given, with each sort of end in turn. Rates are from harmonic transition-state theory with quantum modes and no thermal expansion, times Skodje and Truhlar's tunnelling factor for a parabolic barrier. A prefactor is one saddle's rate divided by exp(−barrier/kT), so it includes the zero-point energy, which the barrier leaves out. Every method's rate has r²SCAN's prefactor, in which any other mode within 15 cm⁻¹ of zero counts as 15. The modes are the whole cell's, at the lower cutoff. Structures and charges are r²SCAN's. A way that was still unjoined after a few rounds of NEBs was dropped, unless those put it under every joined hop, in which case more were run. In, Ga and Zn count as bonded to O, F or N within 2.65, 2.35 and 2.5 Å, and to Cl within 0.35 more. Two anions are bonded within 2.1 Å, or 2.3 with Cl. A metal's count of O leaves out an added O₂. Its bond to O is broken or made if it passes that length by 0.15 Å on both sides.", "film's_making": "The film is modelled by 8 cubic, periodic and stoichiometric cells of 174 atoms, with no surface and no hydrogen of their own. A learned potential cooled each from a melt, at 10 K/ps from 1,900 to 700 K, at no pressure. r²SCAN relaxed the cells to zero pressure, though a cube keeps a shear stress of about 1 GPa, and aged them: it put a vacancy (neutral, and +2) or a proton at each O, or a hydride beside each metal atom, relaxed, undid that and relaxed again, and kept any form that was over 0.04 eV lower with no O–O or metal–metal bond. A wider search can still find lower ones. A sputtered or ALD film isn't made so, and its structure may differ.", "known_errors": "At 14 sites of seven such defects in two compositions, r²SCAN's search was repeated with about twice the starts and paths. Two, of F and Cl in an O's place, found lower starts and hadn't ended. Of the others' 14 lowest barriers, eight stayed within 0.05 eV, and six fell, by 3 to 23%, so a lower hop is often missed. Converged again in cells four times as large, in r²SCAN at the lower cutoff, 13 barriers moved by 0.06 eV (root mean square; 4% of their mean), and one of them by about 20%. Another, which moves 26 atoms, didn't converge there. At the same structures, 94 r²SCAN barriers, none of them O₂'s, differed in VASP by 0.05 eV (root mean square; 4% of their mean), and the oxide ion's by 9%. Against the RPA at the same structures, 131 barriers of F, Cl, N₂ and the oxide ion differed by 8% in r²SCAN, 4% in HSE06, 5% in DD-PBE0 and 14% in HISS (root mean squares, over their mean of 1.3 eV). These defects' prefactors weren't tested, and nor was the harmonic approximation.", "lab_check": "We know of no measured barrier or rate that is surely this defect's, so these values are unchecked.", "cell": {"atoms": "Ga60 Zn12 O102", "side_Å": 12.8, "film's_density_g/cm³": 5.2}, "site": "cell 8, site 132 (Ga3), an O that was chosen at random, apart from its cell's others", "charges": [{"charge": "+1", "start": {"it_is": "a fluoride ion", "its_anions": [{"atom": "F", "its_metals_(and_how_many_O_each_has)": "Ga at 1.91 Å (3 O), Ga at 2.08 Å (4 O)", "Bader_charge_e": -0.81}]}, "search": "18 relaxations at neighbouring places, 14 NEBs and 14 saddles, some of which may be the same", "hops": [{"hop": "F moves to another place", "its_move_Å": 3.03, "its_metals": {"kept": "none", "lost": "Ga2", "gained": "GaZn"}, "from_its_site_at_the_start_and_the_end_Å": [0.4, 2.6], "an_O_ends_within_1_Å_of_where_it_was": false, "saddles_on_the_way": 1, "film's_change": {"furthest_move": "F by 3.03 Å", "move_over_0.5_Å": "1 F, 2 O and 1 Zn", "bonds_broken": "1 Zn–O", "bonds_made": "2 Zn–O"}, "saddle": {"its_unstable_mode_moves_most": "O", "its_anions": [{"atom": "F", "its_metals_(and_how_many_O_each_has)": "Ga at 1.92 Å (4 O), Zn at 2.07 Å (4 O)", "Bader_charge_e": -0.79}], "moving_O's_metals": "Ga at 1.74 Å (4 O), Ga at 1.80 Å (4 O)", "atoms_within_3.5_Å_of_the_moving_O_xyz": "O 0.00 0.00 0.00; Ga -1.38 -1.03 -0.25; Ga 0.74 1.02 1.29; Zn -1.30 1.93 -1.09; O 0.53 2.59 0.26; F 1.73 -1.35 1.77; O -2.58 0.19 -1.28; O -0.42 1.09 2.74; O -1.36 -2.13 -1.71; O 0.21 2.04 -2.28; O 2.80 1.00 -0.93; O -2.81 -1.50 0.78; O 2.43 1.20 2.00; O 1.45 -0.67 -2.96; Ga 1.83 2.56 -1.34; O 2.70 -2.15 -0.55", "imaginary_wavenumber_cm⁻¹": 81}, "end": {"it_is": "a fluoride ion", "its_anions": [{"atom": "F", "its_metals_(and_how_many_O_each_has)": "Ga at 1.89 Å (4 O), Zn at 1.97 Å (4 O)", "Bader_charge_e": -0.77}]}, "end_over_the_start_eV": {"r²SCAN": 1.26, "HSE06": 1.33, "DD-PBE0": 1.36, "HISS": 1.45, "HSE06, relaxed": 1.33}, "barrier_eV": {"r²SCAN": 1.45, "HSE06": 1.51, "DD-PBE0": 1.54, "HISS": 1.63, "HSE06, relaxed": 1.51}, "barrier's_range_across_methods": {"eV": 0.18, "percent_of_their_mean": 12}, "repeats": [{"method": "r²SCAN in VASP 6.6.1, with its usual PAW potentials (In_d, Ga_d, Zn, O and F), at 600 eV and at the same k-point and structures. Where a filled level lies within 0.5 eV of the conduction edge, the lower of a singlet and a triplet is taken. A charged cell's PBEsol start warns of BRMIX, as it begins from neutral atoms.", "barrier_eV": 1.45}], "zero-point_change_eV": -0.02, "rates": {"100 °C": {"prefactor_THz": 6.5, "log10_of_the_rate_per_second": {"r²SCAN": -6.7, "HSE06": -7.6, "DD-PBE0": -8.0, "HISS": -9.2, "HSE06, relaxed": -7.6}, "range_in_decades": 2.5}, "250 °C": {"prefactor_THz": 6.0, "log10_of_the_rate_per_second": {"r²SCAN": -1.1, "HSE06": -1.8, "DD-PBE0": -2.1, "HISS": -2.9, "HSE06, relaxed": -1.8}, "range_in_decades": 1.8}, "400 °C": {"prefactor_THz": 5.8, "log10_of_the_rate_per_second": {"r²SCAN": 1.9, "HSE06": 1.4, "DD-PBE0": 1.2, "HISS": 0.6, "HSE06, relaxed": 1.4}, "range_in_decades": 1.4}}}], "barriers_of_the_other_hops_that_were_found,_in_r²SCAN_at_the_lower_cutoff_eV": [2.46, 2.5]}], "note_on_the_runs": "A run of rough relaxations has up to four, with the time of all and the steps of the longest.", "run_times": ["rough r²SCAN relaxations of a search, in our DFT code, 5 runs (174 atoms): 431 to 1,347 s each on 4 vCPUs (AMD EPYC, Intel Xeon).", "rough r²SCAN bands, with their saddles and descents, in our DFT code, 14 runs (174 atoms): 512 to 3,769 s each on 4 vCPUs (AMD EPYC, AMD EPYC 9755, Intel Xeon).", "r²SCAN saddle search and single point, in our DFT code (174 atoms): 257 s on 8 vCPUs (AMD EPYC 9755).", "single points in HSE06, DD-PBE0, HISS, with the search for lower states, in our DFT code, 2 runs (174 atoms): 40 to 47 s each on one H100.", "HSE06 saddle search and single point, in our DFT code (174 atoms): 29 s on one H100.", "r²SCAN relaxation and single point, in our DFT code (174 atoms): 252 s on 8 vCPUs (AMD EPYC 9755).", "HSE06 relaxation and single point, in our DFT code (174 atoms): 22 s on one H100.", "the whole cell's rough r²SCAN force constants, by finite differences, in our DFT code, 2 runs (174 atoms): 225 to 237 s each on one H100."]}